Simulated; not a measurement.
{"formula": "Fr2NbBr4Cl2", "space_group": "I4/mmm", "property": "relaxed structure and formation energy", "method": {"name": "r²SCAN+rVV10", "program": "dft", "known_error": "On compounds with a large volume per atom in our tests, it missed measured formation enthalpies by 0.06 eV per atom and volumes by 1.7% on average."}, "notes": ["A learned potential took the relaxation's first steps, and DFT finished it. No distortion of lower symmetry was looked for, except any that an order of spins or orbitals brings, so the crystal may be unstable against one.", "The values with spin–orbit coupling rest on a further run, with no atom moved and the spins started along c. All the others leave it out.", "The hull is built from a list of measured and predicted phases of these elements, in the same method. Most of those were relaxed by a learned potential and then loosely by DFT, which in a few left the potential's cell as it was.", "Our list of phases has no other structure of this formula, so none was compared.", "Nearly all the compounds of Fr from which the hull is built are copies of like elements' compounds, so a missing competing phase is likelier than usual.", "Francium has no stable isotope, so this crystal is radioactive.", "Its gap is called direct or indirect in the zone of the magnetic cell, which is twice as large as the crystal's primitive cell and folds its bands.", "Without a U, the gap in r²SCAN+rVV10 of a compound with moments on an open d shell can be several times too narrow.", "r²SCAN+rVV10 can choose the wrong magnetic order, or give one to a crystal that really has none."], "values": {"formation_energy_eV_per_atom": -1.721, "energy_above_hull_meV_per_atom": 0, "band_gap_eV": 0.47, "gap_is_direct": true, "least_direct_gap_eV": 0.47, "density_g_per_cm3": 5.02, "volume_Å3_per_atom": 34.14, "magnetic_order": "antiferromagnetic", "kind_of_order_is_decided_in_this_method": true, "net_moment_μB_per_formula_unit": 0.0, "formation_energy_with_spin_orbit_eV_per_atom": -1.719, "band_gap_with_spin_orbit_eV": 0.47, "dimensions_of_bonding": 3, "is_polar": false, "nearest_neighbours_Å": {"Nb–Cl": 2.39, "Nb–Br": 2.61, "Fr–Br": 3.76}, "neighbours": {"Fr": "8 Br at 3.76 Å and 4 Cl at 3.84 Å [FrBr₈Cl₄ cuboctahedron]", "Nb": "2 Cl at 2.39 Å and 4 Br at 2.61 Å [NbCl₂Br₄ octahedron]", "Br": "1 Nb at 2.61 Å and 4 Fr at 3.76 Å", "Cl": "1 Nb at 2.39 Å and 4 Fr at 3.84 Å"}, "lowest_mixture_of_other_formulas": [{"formula": "Fr2NbBr6", "space_group": "Fm-3m", "share_of_atoms": 0.667, "formation_energy_eV_per_atom": -1.566, "structure_is_by_analogy": true}, {"formula": "Fr2NbCl6", "space_group": "I4/mmm", "share_of_atoms": 0.333, "formation_energy_eV_per_atom": -2.025, "structure_is_by_analogy": true}], "energy_above_that_mixture_meV_per_atom": -2}, "structure": {"cell": {"a": 7.677, "c": 10.427}, "sites": [["Fr", "4d", 0, 0.5, 0.25], ["Nb", "2a", 0, 0, 0], ["Br", "8h", 0.2403, 0.2403, 0], ["Cl", "4e", 0, 0, 0.229]], "relaxed_in": "r²SCAN+rVV10", "before_relaxation": {"source": "a guess, made by putting other elements into another crystal's structure, with its cell estimated from like compounds, by learned potentials and a fit to DFT's volumes", "space_group": "I4/mmm", "cell": {"a": 7.704, "c": 10.597}, "sites": [["Fr", "4d", 0, 0.5, 0.25], ["Nb", "2a", 0, 0, 0], ["Br", "8h", 0.2407, 0.2407, 0], ["Cl", "4e", 0, 0, 0.2293]]}}, "notes_on_the_results": {"notes": ["The formation energy is relative to bcc Fr (a calculated form, as the solid has never been made), bcc Nb, solid Br₂ and Cl₂ molecules.", "The relaxed crystal is itself among the listed phases, one built by analogy with a form of Cs₂NbBr₄Cl₂."]}, "run_times": {"relaxation_and_ground_state": ["The learned potential PET-MAD, first guess at the structure, which DFT may not use (9 atoms): 12 s on 4 vCPUs (AMD EPYC).", "r²SCAN+rVV10 single point, 7 runs: from 16 s (9 atoms, 75 k-points, spin-polarised, light settings) to 70 s (9 atoms, 5×5×5 k-mesh, spin-polarised) on 4 vCPUs, summing to 4.1 min.", "r²SCAN+rVV10 single point, 2 runs (18 atoms, spin-polarised): 28 s (32 k-points, light settings) and 54 s (64 k-points) on 16 vCPUs (Intel Xeon).", "r²SCAN+rVV10 relaxation (9 atoms, 75 k-points, spin-polarised, 6 steps): 37 s on 16 vCPUs (AMD EPYC).", "r²SCAN+rVV10 single point with band energies, 3 runs (18 atoms, spin-polarised): from 52 s (32 k-points, bands at 12 k-points) to 79 s (64 k-points, bands at 58 k-points) on 16 vCPUs (Intel Xeon), summing to 3.1 min.", "r²SCAN+rVV10+SOC single point with band energies (18 atoms, 32 k-points, bands at 12 k-points): 5.6 min on 16 vCPUs (Intel Xeon).", "Together these used 3.2 vCPU-hours."]}}